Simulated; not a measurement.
{"reaction": "MoHCp(CO)3 + CH3OH → MoH(CH3O)(CO)3 + CpH", "what": "Protolysis in the gas: the CH3O of CH3OH takes the place of Cp on Mo, and that leaves with its H.", "abbreviations": {"CpH": "cyclopentadiene, C5H6", "Cp": "cyclopentadienyl, C5H5"}, "about": "One reaction of two uncharged molecules in the gas. The first is a precursor for atomic layer or chemical vapour deposition, a fragment of one or the product of its earlier exchanges, and the other a co-reactant, etchant, by-product or radical that it may meet. Such reactions run where doses overlap, and are only analogues of those on a surface. The reaction was listed by rule, so the same pair may react faster in another way, and its molecules may never have been made. Each is taken as a monomer, though some, such as BH3 and many of Al's, dimerise. Formulas show which atoms are joined, and no multiple bonds.", "method": {"program": "PySCF 2.15.1, in Gaussian basis sets with density fitting. Elements beyond Kr have scalar-relativistic core potentials, and lighter ones no relativity.", "search": "The learned potential OrbMol-v2 searched each molecule's shapes, conformers and spins. It sought the path from random guesses with the bonds half made, and by drawing the free molecules together, and followed each saddle down on both sides. Isomers of one complex are taken to interconvert freely.", "structures": "The lowest few forms of each molecule and the lowest path's saddles were relaxed in ωB97X-D3(BJ), in def2-TZVP with def2-SVP on C and H. So were that path's intermediates, and the reactants' complex and the deepest one where the potential binds them by over 34 kJ/mol, in one whole spin. That functional also gave the harmonic vibrations (by finite differences), the dipoles, the Mayer bond orders and the Hirshfeld charges, whose free atoms are spherical, spin-restricted Hartree–Fock ones. A structure that is marked as repeated is ωB97X-V's instead, as are its vibrations.", "energies": "Single points on those structures in def2-TZVPD, with no counterpoise correction. ωB97M-V is the main method, and each molecule has the spin that is lowest in it. Open shells are unrestricted, and so is a singlet saddle, pair's complex or molecule with a partly filled d shell, where ωB97X-D3(BJ) finds that lower. Those states were tested for stability only in that functional, from which the others start. The d⁰ molecules of Cr, Ru and Os were tested too, unless a doubt says otherwise, but are taken as open shells only where all four functionals prefer that by 8 kJ/mol or more, since exact exchange favours it. Other singlet molecules are restricted and untested. r²SCAN has no exact exchange, and usually puts barriers too low. Spin–orbit coupling is left out, but for the levels of free O, OH and halogen atoms, which are from separate first-order PBE0 runs in our DFT code.", "thermal_terms": "Ideal gases at 1 bar, of rigid rotors with unscaled harmonic vibrations, each in one conformer. The entropy of modes under about 100 cm⁻¹ is damped by Grimme's formula. All the methods share these terms.", "rates": "Transition-state theory from the free reactants over each saddle, with Eckart's tunnelling. That is in series with their meeting, as hard spheres 5 Å across, and with the products' parting, by detailed balance with such a meeting (or for a single product, with its falling apart at kT/h). They're forward rates, in the limit of high pressure, with any complex in a steady state. An error of 10 kJ/mol changes one eightfold at 300 °C. The shared entropies' error can be tenfold too, and isn't in the spread."}, "known_errors": ["Against measurements on small molecules, ωB97M-V missed three of our five marks. Its reaction enthalpies are off by 7 kJ/mol on average (8%) in 27 cases with no transition metal, which passed, and by 20 (24%) in 14 with one, which missed. Its 16 rates of abstraction are off threefold on average, which passed. Its 12 other rates are off twentyfold, and their changes between like cases by 106%, which missed. The worst are its only two of transition metals: Ti(NMe2)4 with NH3 is ten million times too slow, for no known reason, and Fe(CO)4 with H2, which changes spin, 20,000 times too fast. Its 20 activation energies are off by 7 kJ/mol (42%), which missed. In that order CCSD(T), which lacks that Ti case, is off by 6%, 16%, elevenfold, eightfold and 21%. Four more cases have no calculated rate. Nearly all the rates are of silanes and germanes, and none is of Mo, W, Ru, Rh or Ir, nor of an exchange between centres, a silylation, an addition to an oxo or a transfer of O.", "In 47 random cases with a rate, most of them small, a separate search from other random starts gave one over ten times higher in 1 (2%), by 300,000 times, and over ten times lower in 2.", "DFT refines only the potential's lowest saddle for a stage, unless that fails. "], "molecules": {"MoHCp(CO)3": {"spin": "singlet", "reacting_bonds": ["Mo–C 2.31 Å, order 0.43; summed over that group's 5 donor atoms, 1.96"], "charges_e": ["Mo +0.30"], "dipole_D": 3.69, "symmetry_number": 1}, "CH3OH": {"spin": "singlet", "reacting_bonds": ["H–O 0.96 Å, order 0.98"], "dipole_D": 1.78, "symmetry_number": 1}, "MoH(CH3O)(CO)3": {"spin": "singlet", "reacting_bonds": ["Mo–O 1.88 Å, order 0.82"], "charges_e": ["Mo +0.46"], "dipole_D": 3.03, "symmetry_number": 1}, "CpH": {"spin": "singlet", "reacting_bonds": ["H–C 1.11 Å, order 0.92"], "dipole_D": 0.49, "symmetry_number": 2}}, "reaction_enthalpy_at_298_K_kJ_mol": {"ωB97M-V": 173.8, "PW6B95-D3(BJ)": 167.6, "PBE0-D3(BJ)": 161.3, "r²SCAN-D4": 142.6, "range": "31.2 kJ/mol, 19% of their mean size", "signs": "agree"}, "of_which_zero_point_kJ_mol": -5.1, "reaction_entropy_at_298_K_J_mol_K": 32.5, "ωB97M-V_reaction_free_energy_at_1_bar_kJ_mol": {"100 °C": 161.9, "200 °C": 159.2, "300 °C": 156.5, "400 °C": 153.9}, "paths": [{"whole_spin": "singlet", "tries": 192, "path": "The lowest found. A lower one may exist.", "stages": [{"repeated": "So it was repeated in ωB97X-V, which gave any structure and vibrations here. ", "saddle_between": "the reactants' complex and the products' complex, by descents on the potential, whose saddle is like this one", "imaginary_mode_cm-1": "985i", "enthalpy_over_the_free_reactants_at_298_K_kJ_mol": {"ωB97M-V": 157.6, "PW6B95-D3(BJ)": 152.4, "PBE0-D3(BJ)": 134.8, "r²SCAN-D4": 115.4, "range": "42.2 kJ/mol, 30% of their mean size", "signs": "agree"}, "of_which_zero_point_kJ_mol": -11.6, "entropy_at_298_K_J_mol_K": -154.7, "parting": ["Mo–C 2.50 Å, order 0.35; summed over that group's 5 donor atoms, 0.82", "H–O 1.32 Å, order 0.30"], "forming": ["Mo–O 2.05 Å, order 0.47", "H–C 1.30 Å, order 0.58"], "charge_on_the_first_reactants_atoms_e": 0.05, "structure_Å": "Mo 0.00 0.00 0.00; C -0.14 0.53 2.81; H 0.51 -0.15 3.37; C 0.05 1.97 2.70; H 0.59 2.55 3.45; C -1.13 2.46 2.00; H -1.32 3.51 1.75; C -1.90 1.39 1.60; H -2.84 1.45 1.04; C -1.30 0.17 2.13; H -1.79 -0.81 2.17; C 0.51 0.13 -1.89; O 0.82 0.18 -3.00; C -1.73 -0.50 -0.83; O -2.73 -0.76 -1.34; C -0.10 -1.95 0.28; O -0.11 -3.08 0.48; H 1.31 -0.91 -0.51; C 2.32 2.19 -0.18; H 1.98 2.60 -1.15; H 3.15 1.49 -0.37; H 2.70 3.01 0.44; O 1.26 1.53 0.49; H 0.83 1.96 1.66"}], "lowest_complexes_found": [{"what": "the products' complex", "enthalpy_over_the_free_reactants_at_298_K_kJ_mol": {"ωB97M-V": 156.7, "PW6B95-D3(BJ)": 160.3, "PBE0-D3(BJ)": 160.9, "r²SCAN-D4": 146.4, "range": "14.5 kJ/mol, 9% of their mean size", "signs": "agree"}, "entropy_at_298_K_J_mol_K": -166.8, "parting": ["Mo–C 2.24 Å, order 0.62; summed over that group's 5 donor atoms, 2.55", "H–O 2.22 Å, order 0.00"], "forming": ["Mo–O 2.12 Å, order 0.69", "H–C 1.10 Å, order 0.93"], "charge_on_the_first_reactants_atoms_e": 0.3}]}], "rates": {"°C": [100, 200, 300, 400], "log10_rate_constant_cm3_per_molecule_and_s": {"ωB97M-V": [-36.7, -31.9, -28.8, -26.5], "PW6B95-D3(BJ)": [-35.9, -31.3, -28.3, -26.1], "PBE0-D3(BJ)": [-33.5, -29.4, -26.7, -24.8], "r²SCAN-D4": [-30.7, -27.2, -24.9, -23.3], "range": [6.0, 4.7, 3.9, 3.2]}, "ωB97M-V_log10_chance_per_collision": [-27.3, -22.6, -19.5, -17.3], "ωB97M-V_limited_at_300_°C_by": "a saddle", "ωB97M-V_tunnelling_factor_at_the_highest_saddle": [1.0, 1.0, 1.0, 1.0]}, "run_times": ["search over shapes, conformers and spins, with the learned potential OrbMol-v2, 4 runs (6 to 18 atoms): 12 to 160 s each on 4 vCPUs (AMD EPYC).", "ωB97X-D3(BJ) relaxations and vibrations, and single points in four functionals, in PySCF (18 atoms): 3,299 s on 8 vCPUs (AMD EPYC).", "ωB97X-D3(BJ) relaxations and vibrations, and single points in four functionals, in PySCF, 2 runs (6 to 11 atoms): 31 to 154 s each on 4 vCPUs (AMD EPYC).", "ωB97X-D3(BJ) relaxations and vibrations, and single points in four functionals, in PySCF (13 atoms): 3,119 s on 16 vCPUs (AMD EPYC).", "search for a reaction's path, with the learned potential OrbMol-v2, 3 runs (24 atoms): 1,200 to 1,472 s each on 16 vCPUs (AMD EPYC).", "ωB97X-D3(BJ) saddle search and vibrations, and single points in four functionals, in PySCF (24 atoms): 4,313 s on 16 vCPUs (AMD EPYC).", "ωB97X-V saddle search and vibrations, and single points in four functionals, in PySCF (24 atoms): 3,779 s on 32 vCPUs (Intel Xeon).", "ωB97X-D3(BJ) relaxation of a complex, its vibrations, and single points in four functionals, in PySCF (24 atoms): 3,953 s on 16 vCPUs (Intel Xeon)."]}